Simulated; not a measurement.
{"property": "segregation of a dopant, solute or vacancy to a planar fault", "host": "Mo", "host_structure": "bcc", "fault": "top of the slip by 1/2[1 -1 1] on (1 1 0)", "guest": "Ta on a site of Mo", "series": ["Guests on sites of Mo at the top of the slip by 1/2[1 -1 1] on (1 1 0) in bcc Mo"], "definition": "A segregation energy is that of the cell with the guest at a site, less that with it at the reference, 10.1 Å from the fault's middle. A negative one means that the fault binds the guest. The crystal has slipped by 0.50 of the vector, where its energy is highest, so a negative one lowers the barrier to slip.", "method": "r²SCAN, with plane waves and PAW, in a fixed periodic cell of 120 sites, in which the faults lie 22 Å apart and the guest 8.9 Å from its images. The learned potential PET-MAD, which knows no charge, relaxed 15 starts, with the guest or its neighbours pushed off each site. r²SCAN relaxed every atom, from each ideal site, keeping each start's symmetry, with each atomic plane's centre held sideways. The plane waves faded out smoothly about a cutoff of 450 eV, with Gaussian smearing of 0.2 eV, and energies are taken to zero width. It was relaxed on 4×3×1 k-points, and its energy is on 7×6×2 (generalised). The DFT code's search for lower electronic states ran on each final structure, on the coarser mesh, and included magnetic ones. PBEsol and RPBE repeated the main sites as single points on r²SCAN's structures, at 300 and 300 eV. The structures were scaled by 0.993 for PBEsol and 1.008 for RPBE, which brings the pure host to that functional's own volume. There is no spin–orbit coupling, and no vibration or temperature. Neighbours are listed out to 3.33 Å, or to 1.22 times the nearest one's distance if that is more.", "known_errors": "These segregation energies haven't been checked against measurements. Wider or longer cells, or denser k-meshes, moved the energies of ten substitutional solutes in nonmagnetic elemental metals by 0.005 eV (5%) on average, and at most by 0.02. Larger cells weren't tried in compounds. A search with three times the starts and no symmetry changed one of 13 cases drawn at random, none of them an interstitial, by over 0.01 eV. That was Ni in TiN, by 0.06, which can leave its site in several directions. A metal's expansion is an estimate, corrected by the finer mesh's stress and a guessed stiffness, and can differ by 0.05 Å from its relaxed structure's.", "segregation_energy_on_the_site_nearest_the_fault's_middle_eV": {"r2SCAN": 0.018, "PBEsol": 0.028, "RPBE": 0.024}, "agreement": "The methods agree on the sign. They span 0.01, or 43% of their mean size.", "lowest_site_near_the_fault": {"height_ang": -5.66, "segregation_energy_eV": {"r2SCAN": 0.012, "PBEsol": 0.012, "RPBE": 0.012}}, "sites": [{"height_ang": -1.21, "segregation_energy_eV": {"r2SCAN": 0.018, "PBEsol": 0.028, "RPBE": 0.024}, "r2SCAN": {"without_the_guest": {"neighbours_ang": "2 Mo at 2.723, 4 Mo at 2.729, 2 Mo at 2.787, 2 Mo at 3.145, 2 Mo at 3.151", "bader_charge_e": -0.01}, "neighbours_ang": "2 Mo at 2.752, 3 Mo at 2.778, 1 Mo at 2.782, 2 Mo at 2.792, 2 Mo at 3.157, 2 Mo at 3.173", "move_off_the_site_ang": 0.05, "bader_charge_e": 0.6, "segregation_on_the_coarser_mesh_eV": 0.015}}, {"height_ang": -3.44, "segregation_energy_eV": {"r2SCAN": 0.085, "PBEsol": 0.086, "RPBE": 0.084}, "r2SCAN": {"without_the_guest": {"neighbours_ang": "4 Mo at 2.723, 4 Mo at 2.729, 4 Mo at 3.146, 2 Mo at 3.151", "bader_charge_e": 0.0}, "neighbours_ang": "7 Mo at 2.749, 1 Mo at 2.752, 2 Mo at 3.148, 4 Mo at 3.155", "move_off_the_site_ang": 0.0, "bader_charge_e": 0.61, "segregation_on_the_coarser_mesh_eV": 0.076}}, {"height_ang": -5.66, "segregation_energy_eV": {"r2SCAN": 0.012, "PBEsol": 0.012, "RPBE": 0.012}, "r2SCAN": {"without_the_guest": {"neighbours_ang": "2 Mo at 2.723, 6 Mo at 2.729, 2 Mo at 3.146, 4 Mo at 3.152", "bader_charge_e": 0.0}, "neighbours_ang": "5 Mo at 2.749, 3 Mo at 2.753, 2 Mo at 3.151, 4 Mo at 3.156", "move_off_the_site_ang": 0.0, "bader_charge_e": 0.61, "segregation_on_the_coarser_mesh_eV": 0.007}}, {"height_ang": -7.89, "segregation_energy_eV": {"r2SCAN": -0.004}, "r2SCAN": {"without_the_guest": {"neighbours_ang": "8 Mo at 2.729, 6 Mo at 3.151", "bader_charge_e": 0.0}, "neighbours_ang": "8 Mo at 2.751, 6 Mo at 3.156", "move_off_the_site_ang": 0.0, "bader_charge_e": 0.61, "segregation_on_the_coarser_mesh_eV": -0.005}}, {"height_ang": -10.11, "role": "the reference", "stands_at_eV": 0.0, "r2SCAN": {"without_the_guest": {"neighbours_ang": "8 Mo at 2.729, 6 Mo at 3.151", "bader_charge_e": 0.0}, "neighbours_ang": "8 Mo at 2.751, 6 Mo at 3.156", "move_off_the_site_ang": 0.0, "bader_charge_e": 0.61}}], "change_in_the_fault's_energy_for_each_percent_of_those_sites_mJ_per_m2": {"about": "It's an estimate for dilute guests spread at random, with no segregation. One part sums the energies on the 6 atomic planes of Mo nearest the fault, and is uncertain by about 0.7, from the reference alone. The other is from the fault's own stress, as each per cent changes the lattice by +0.042%, taken as alike along all axes.", "r2SCAN": 6.1, "its_parts": {"from_the_sites": 5.2, "from_the_lattice": 0.9}}, "relaxation_volume_at_the_reference_from_the_cell's_pressure_r2SCAN_ang3": 2.0, "clean_fault_r2SCAN": {"energy_mJ_per_m2": 1555, "expansion_along_the_normal_ang": 0.18, "volume_for_each_site_ang3": 15.77}, "perfect_crystal_r2SCAN": {"space_group": "Im-3m (229)", "unstrained_cell_to_which_the_indices_refer": {"a_ang": 3.151, "b_ang": 3.151, "c_ang": 3.151, "alpha": 90.0, "beta": 90.0, "gamma": 90.0}, "bulk_modulus_at_fixed_shape_and_sites_GPa": 272}, "structures_r2SCAN": {"about": "The atoms are those nearest the guest, in Å from it, with z along the fault's normal.", "cell_ang": [[7.277, -5.145, 0.0], [1.819, 10.291, 0.0], [0.455, -1.286, 22.457]], "at_a_height_of_-1.21_ang": ["Ta 0.000 0.000 0.000", "Mo 2.750 0.005 -0.038", "Mo -2.753 -0.002 -0.037", "Mo 0.909 1.298 -2.279", "Mo -0.912 -1.297 -2.280", "Mo 0.928 -2.620 -0.051", "Mo -0.932 2.621 -0.051", "Mo 1.377 0.004 2.427", "Mo -1.382 -0.001 2.427", "Mo 1.814 2.582 -0.045", "Mo -1.817 -2.582 -0.045", "Mo 1.815 -1.283 -2.264", "Mo -1.818 1.284 -2.263", "Mo -0.458 -2.555 2.379", "Mo 0.454 2.557 2.379", "Mo 2.273 -2.569 2.388", "Mo -2.276 2.569 2.387", "Mo 3.635 -2.572 -0.048", "Mo 3.636 1.289 -2.273", "Mo -3.639 -1.288 -2.272", "Mo -0.005 3.864 -2.272", "Mo 0.002 -3.863 -2.272", "Mo -0.002 0.001 -4.492", "Mo 3.184 2.571 2.384", "Mo -3.187 -2.570 2.385", "Mo 4.101 -0.003 2.391", "Mo 0.455 -1.291 4.622", "Mo -0.458 1.292 4.621"], "at_the_reference": ["Ta 0.000 0.000 0.000", "Mo -0.918 2.592 0.001", "Mo 2.750 -0.001 0.001", "Mo 0.917 -2.592 0.001", "Mo -2.750 0.001 0.001", "Mo 0.917 1.296 -2.247", "Mo -0.917 -1.297 2.248", "Mo 0.917 1.296 2.247", "Mo -0.917 -1.297 -2.247", "Mo -1.821 1.287 -2.233", "Mo -1.820 1.287 2.233", "Mo 1.820 -1.288 2.233", "Mo 1.822 2.577 0.001", "Mo -1.822 -2.577 0.001", "Mo 1.821 -1.288 -2.233", "Mo 3.638 -2.573 0.001", "Mo -0.001 3.863 -2.231", "Mo 3.642 1.287 -2.232", "Mo 3.642 1.286 2.232", "Mo -0.001 3.863 2.232", "Mo -3.642 -1.287 -2.232", "Mo 0.001 -3.863 -2.231", "Mo -3.642 -1.287 2.232", "Mo 0.001 -3.863 2.232", "Mo 0.000 0.000 -4.463", "Mo 0.000 0.000 4.465"]}, "run_times": ["r²SCAN relaxation of the perfect crystal, in the DFT code (1 atoms): 13 s on 8 vCPUs (AMD EPYC).", "r²SCAN single points of the perfect crystal, in the DFT code (10 atoms): 82 s on 8 vCPUs (AMD EPYC).", "r²SCAN relaxations and single points along a slip, in the DFT code (10 atoms): 1,217 s on 16 vCPUs (AMD EPYC).", "a search of a guest's sites and forms on the learned potential PET-MAD (120 atoms): 31 s on 16 vCPUs (AMD EPYC).", "r²SCAN runs of the wide cell without a guest, in the DFT code, 2 runs (120 atoms): 326 to 1,211 s each on 16 vCPUs (AMD EPYC).", "r²SCAN relaxation and single point of a guest at one site, in the DFT code, 5 runs (120 atoms): 1,651 to 2,220 s each on 16 vCPUs (AMD EPYC, Intel Xeon).", "PBEsol search for the perfect crystal's volume, in the DFT code (1 atoms): 5 s on 8 vCPUs (AMD EPYC).", "PBEsol single points on r²SCAN's structures, in the DFT code, 4 runs (120 atoms): 498 to 847 s each on 16 vCPUs (AMD EPYC).", "RPBE search for the perfect crystal's volume, in the DFT code (1 atoms): 6 s on 8 vCPUs (AMD EPYC).", "RPBE single points on r²SCAN's structures, in the DFT code, 4 runs (120 atoms): 637 to 918 s each on 16 vCPUs (AMD EPYC, Intel Xeon)."]}